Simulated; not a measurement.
{"series": "Adsorption of MoF6 on monoclinic HfO₂(001), beyond DFT", "what_changes": "how the surface is ended", "about": "These values are gathered from the members' own records, and the series may have further members that aren't given here. A pair of members is compared in the methods that have both. The methods disagree on it if two put it in opposite orders, each by more than any stated margin, and it's otherwise too close to tell if one is within that margin. Signs are counted likewise. A percentage is null where the mean size is within the margin. Agreement between methods doesn't show that they're right.", "quantities": [{"quantity": "adsorption energy, in eV", "methods_and_checks": ["Plane-wave PAW DFT, with one adsorbate in a periodic slab's cell. A learned potential proposed the poses, r²SCAN+rVV10 relaxed the best, and the other functionals took its lowest structure, which they relaxed again on metals and left as it was elsewhere, so another form may be lower in them. Each value is for the lowest structure found in which the adsorbate stays whole, counted from the clean slab and the free adsorbate, and is negative for binding. A member that reacted in every start, or in effect in its lowest structure, is missing. Reactions weren't searched for and no barrier was calculated, so a member with no remark on a lower product may be only metastable too. Members can also differ in their cell, as each one's coverage shows, and unlike surfaces in their slab's thickness and in how fully they're ended. The methods beyond DFT are single points on r²SCAN+rVV10's structures. The RPA takes the whole slab and PBEsol's orbitals, and rSE adds renormalised single excitations. A CCSD(T)-corrected value is RPA+rSE's on the slab, or failing that r²SCAN+rVV10's, plus CCSD(T)'s difference from it on a capped cluster."], "members": [{"member": "bare monoclinic HfO₂(001)", "note": "0.9 per nm²; Mo bonded to the surface's O at 1.79 Å, with 1 Mo–F bond much stretched, with 1 Hf–O bond of the slab opened; counted from a metastable form of the clean slab; the search also met a lower product of a reaction, at -5.73 eV in r²SCAN+rVV10; in r²SCAN+rVV10 its class is unchecked against measurements; its own record has a doubt; in RPA+rSE its class is unchecked against measurements", "RPA+rSE": -2.79, "RPA": -2.89, "r²SCAN+rVV10": -3.1, "rev-vdW-DF2": -2.37, "RPBE-D3": -1.82, "HSE06-D3": -2.93, "ωB97M-V": -3.19}, {"member": "fluorinated monoclinic HfO₂(001), with 7.6 bridging F per nm²", "note": "0.9 per nm²; Mo bonded to the surface's O at 1.84 Å, with 1 Mo–F bond much stretched; counted from a metastable form of the clean slab; the search also met a lower product of a reaction, at -1.95 eV in r²SCAN+rVV10; in r²SCAN+rVV10 its class is unchecked against measurements; its own record has a doubt; in RPA+rSE its class is unchecked against measurements", "RPA+rSE": -1.49, "RPA": -1.37, "r²SCAN+rVV10": -1.65, "rev-vdW-DF2": -1.01, "RPBE-D3": -0.46, "HSE06-D3": -1.36, "ωB97M-V": -1.69}, {"member": "aminated monoclinic HfO₂(001), with 3.8 bridging NH₂ and 3.8 bridging OH per nm²", "note": "0.9 per nm²; Mo bonded to the surface's O at 1.87 Å, hydrogen-bonded; counted from a metastable form of the clean slab; the search also met a lower product of a reaction, at -2.68 eV in r²SCAN+rVV10; in r²SCAN+rVV10 its class is unchecked against measurements; in RPA+rSE its class is unchecked against measurements", "RPA+rSE": -1.27, "RPA": -1.13, "r²SCAN+rVV10": -1.45, "rev-vdW-DF2": -0.88, "RPBE-D3": -0.54, "HSE06-D3": -1.27, "ωB97M-V": -1.39}, {"member": "hydroxylated monoclinic HfO₂(001), with 7.6 bridging OH per nm²", "note": "0.9 per nm²; Mo bonded to the surface's O at 1.88 Å, hydrogen-bonded; the search also met a lower product of a reaction, at -2.99 eV in r²SCAN+rVV10; in r²SCAN+rVV10 its class is unchecked against measurements; in RPA+rSE its class is unchecked against measurements", "RPA+rSE": -1.43, "RPA": -1.37, "r²SCAN+rVV10": -1.66, "rev-vdW-DF2": -1.13, "RPBE-D3": -0.74, "HSE06-D3": -1.53, "ωB97M-V": -1.63}], "agreement": {"margin": 0.05, "all methods": {"on_each_member's_sign": {"agree": 4, "disagree": 0}, "on_each_pair's_order": {"agree": 4, "disagree": 2}}, "RPA against RPA+rSE": {"on_each_member's_sign": {"agree": 4, "disagree": 0}, "on_each_pair's_order": {"agree": 5, "disagree": 0, "too_close_to_tell": 1}, "mean_difference": 0.055, "mean_absolute_difference_as_percent_of_the_mean_size": 6.0, "mean_absolute_difference_in_changes_between_members_as_percent_of_their_mean_size": 16.9}, "r²SCAN+rVV10 against RPA+rSE": {"on_each_member's_sign": {"agree": 4, "disagree": 0}, "on_each_pair's_order": {"agree": 5, "disagree": 0, "too_close_to_tell": 1}, "mean_difference": -0.22, "mean_absolute_difference_as_percent_of_the_mean_size": 12.6, "mean_absolute_difference_in_changes_between_members_as_percent_of_their_mean_size": 10.8}, "rev-vdW-DF2 against RPA+rSE": {"on_each_member's_sign": {"agree": 4, "disagree": 0}, "on_each_pair's_order": {"agree": 5, "disagree": 1}, "mean_difference": 0.397, "mean_absolute_difference_as_percent_of_the_mean_size": 22.8, "mean_absolute_difference_in_changes_between_members_as_percent_of_their_mean_size": 12.3}, "RPBE-D3 against RPA+rSE": {"on_each_member's_sign": {"agree": 4, "disagree": 0}, "on_each_pair's_order": {"agree": 4, "disagree": 2}, "mean_difference": 0.855, "mean_absolute_difference_as_percent_of_the_mean_size": 49.0, "mean_absolute_difference_in_changes_between_members_as_percent_of_their_mean_size": 27.3}, "HSE06-D3 against RPA+rSE": {"on_each_member's_sign": {"agree": 4, "disagree": 0}, "on_each_pair's_order": {"agree": 5, "disagree": 1}, "mean_difference": -0.0275, "mean_absolute_difference_as_percent_of_the_mean_size": 5.3, "mean_absolute_difference_in_changes_between_members_as_percent_of_their_mean_size": 19.7}, "ωB97M-V against RPA+rSE": {"on_each_member's_sign": {"agree": 4, "disagree": 0}, "on_each_pair's_order": {"agree": 6, "disagree": 0}, "mean_difference": -0.23, "mean_absolute_difference_as_percent_of_the_mean_size": 13.2, "mean_absolute_difference_in_changes_between_members_as_percent_of_their_mean_size": 18.2}}}]}